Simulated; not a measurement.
{"property": "local vibrational modes of a defect", "host": "bixbyite Y₂O₃", "formula": "Y2O3", "defect": "Ge on a site of Y paired with an interstitial O", "symbol": "Ge_Y–O_i", "charge": "+1", "space_group_of_the_host": "Ia-3", "series": ["Local modes of an interstitial O paired with another defect, in bixbyite Y₂O₃", "Local modes of Ge_Y–O_i in bixbyite Y₂O₃, by charge", "Local modes of Ge_Y–O_i(+1) across hosts"], "method": "Every value is calculated by DFT, and not measured, in the plane-wave PAW program VASP 6.6.1, and is in the meta-GGA r²SCAN unless it's under another method's name. The cell has 80 sites, on the lattice of r²SCAN in our DFT code, with one mean-value k-point, a cutoff of 500 eV and the PAW files Ge_d, O_GW_new and Y_sv. Its charge has a uniform background, and its forces no correction for that. Each run began with a rough one in PBEsol, from neutral atoms, whose mismatch in charge can set off a BRMIX warning there. The form and spin that it starts from were the lowest at this charge in HSE06, in a search of many sites, shapes and spins in our DFT code, on an earlier build, in which this charge is stable for some Fermi levels. That leaves out states whose carrier spreads into the host's bands. Such a search misses a lower form in about 4% of cases. r²SCAN relaxed that start, and moved the light atom (O#1) by ±0.02 Å along three axes. The other force constants began as the perfect supercell's in r²SCAN, with guessed springs for new bonds. Those that a local mode needs were then calculated, by further moves along it, until at least 95% of it lay along calculated moves. That analysis is by our own code. To compare methods, the screened hybrid HSE06 and the GGAs PBEsol and RPBE were each set to relax the defect in that cell, and to move it there along the highest of those modes, up to three (only the highest of a degenerate set), allowing for a small change in their shape. All keep that one lattice. Each method's own would change its values. There is no dispersion term, spin–orbit coupling, temperature or zero-point expansion of the lattice.", "lab_check": "For modes of heavier atoms, r²SCAN passed a check against 45 measured lines in semiconductors, with none in an oxide. It found no mode for one. Its harmonic values of the rest were 2.0% off on average and 9% at worst, and its changes between defects in one host were 8% off, with the right sign in 269 of the 270 that were over 3%. HSE06 was about 2% off, and PBEsol and RPBE 3 to 4% too low. Over both H and heavier atoms, 45 isotope shifts were 4.6% off. Most of the measured lines were read in abstracts, reviews and tables, and no mode in a gap of the host's bands was among them.", "known_error": "In 95 defects in oxides, nitrides and other crystals with wide gaps, a cell of about twice this size changed local modes by 0.5% on average and 2.6% at most, but for one that relaxed otherwise. A 2×2×2 k-mesh changed those of about 120 defects by 0.2% on average and 3% at most. Harder PAW files at 950 eV changed 115 defects' modes by 0.5% on average and 7% at most. Moving every atom changed three defects' by at most 0.2%. A mode near a band's edge can count as local in one cell and not in another, and one can be missed if it's weakly localised, above all in a gap, or if it lies mostly on a displaced neighbour. Under 1,000 cm⁻¹ HSE06's values, which come from its forces, are now and then rough. ", "definitions": "A local mode here lies outside the perfect crystal's phonon bands (over 1% above their top, or in a gap and 2.5% clear of them), and has at least 30% of its kinetic energy on the light atoms and their neighbours. The defect's other atoms may have modes of their own, which are given apart, and only where they were calculated and lie over 2% above the bands. The point group is that of the atoms within about 3 Å of the defect, to 0.05 Å. Modes that it makes degenerate are given as one, at their mean, since the cell's shape and its k-points can split them, and can lower the point group too. Wavenumbers are harmonic unless they're called anharmonic, and are for each element's commonest isotope. Whether a mode shows in infrared absorption or Raman scattering isn't calculated. A light atom's force constants and own wavenumbers are with every other atom held, along its three principal axes, and aren't lines of a spectrum. Its quartiles are those of the wavenumbers among which its kinetic energy along that axis is shared once all atoms move. Inside the host's bands these are rough, since they rest mostly on the perfect crystal's force constants, and are no sharp lines. A small v is a vacancy.", "structure_in_r²SCAN": {"shape": "One O lies between the sites, with 1 O at 1.47 Å, 1 Ge at 1.93 Å and 2 Y at 2.48 to 2.68 Å. One Ge lies 0.37 Å from a 6-fold site of Y, with 5 O at 1.82 to 1.98 Å. Those two atoms are 1.93 Å apart.", "point_group": "C1", "atoms_Å": {"O#1": "0.000 0.000 0.000", "O#2": "1.009 0.093 -1.067", "Ge#3": "-0.246 -1.674 0.926", "Y#4": "-0.428 1.677 -1.779", "Y#5": "2.288 1.256 0.586"}, "largest_force_left_eV/Å": 0.005}, "electrons_in_r²SCAN": {"net_spin_μB": 0, "least_gap_within_one_spin_at_the_k_point_eV": 4.25, "energies_of_other_net_spins_above_it_unrelaxed_eV": {"2 μB": 3.77}}, "top_of_the_host's_phonon_bands_in_r²SCAN": "619 cm⁻¹, from the force constants of a perfect cell of 160 sites. Those lack the long-range field of the longest longitudinal optical waves, which may lie higher, or in a gap. Without that field a gap among the optical bands can also close, and a mode in it then isn't listed.", "local_modes": [{"r²SCAN_wavenumber_cm⁻¹": 897, "degeneracy": 1, "lies": "45% above the host's phonon bands", "motion": "It mainly stretches O#2–O#1.", "shares_of_its_kinetic_energy": {"O#2": 0.53, "O#1": 0.46}, "moves_for_a_longest_of_1": {"O#1": "-0.62 -0.11 0.68", "O#2": "0.74 -0.14 -0.65"}, "changes_of_bonds_with_those_moves": {"O#1–O#2": 1.91, "O#1–Ge#3": -0.53, "O#1–Y#4": 0.47, "O#1–Y#5": 0.44}, "direction_of_O#1's_move": "7° from a ⟨110⟩ direction", "isotopes_in_r²SCAN": [{"change": "¹⁸O in place of ¹⁶O at O#1", "wavenumber_cm⁻¹": 873, "shift_cm⁻¹": -23.1}, {"change": "¹⁸O in place of ¹⁶O at O#2", "wavenumber_cm⁻¹": 870, "shift_cm⁻¹": -26.6}], "by_method_cm⁻¹": {"r²SCAN": 897, "HSE06": 995, "PBEsol": 883, "RPBE": 851}, "methods'_range_as_%_of_their_mean": 15.9}], "modes_above_the_bands_on_the_defect's_other_atoms": [{"r²SCAN_wavenumber_cm⁻¹": 672, "atom_with_the_largest_share": "O (72%), 2.9 Å from the nearest light atom, with Ge at 1.82 Å, Y at 2.31 Å, Y at 2.43 Å, Y at 2.45 Å, O at 2.64 Å and O at 2.75 Å"}], "light_atoms_in_r²SCAN": [{"atom": "O#1", "neighbours_Å": {"O#2": 1.472, "Ge#3": 1.929, "Y#4": 2.482, "Y#5": 2.675}, "principal_axes": [{"axis": "-0.62 -0.22 0.75", "force_constant_eV/Å²": 25.6, "own_wavenumber_cm⁻¹": 660, "quartiles_cm⁻¹": [260, 570, 900]}, {"axis": "0.37 -0.93 0.03", "force_constant_eV/Å²": 13.2, "own_wavenumber_cm⁻¹": 474, "quartiles_cm⁻¹": [400, 500, 540]}, {"axis": "0.69 0.30 0.66", "force_constant_eV/Å²": 3.33, "own_wavenumber_cm⁻¹": 238, "quartiles_cm⁻¹": [160, 200, 260]}]}], "bonds_by_method_Å": {"O#1–O#2": {"r²SCAN": 1.472, "HSE06": 1.439, "PBEsol": 1.464, "RPBE": 1.485}}, "host_crystal": {"primitive_cell_Å": ["5.3045 5.3045 5.3045", "5.3045 -5.3045 -5.3045", "-5.3045 5.3045 -5.3045"], "supercell_matrices": {"80 sites": [[1, 0, 1], [0, 1, 1], [-1, -1, 0]]}}, "run_times": ["r²SCAN relaxation, force constants and local modes, in VASP, in the small cell (81 atoms): 3,009 s on 16 vCPUs (Intel Xeon).", "HSE06 relaxation and displacements, in VASP, in the small cell (81 atoms): 3,444 s on 32 vCPUs (Intel Xeon).", "PBEsol relaxation and displacements, in VASP, in the small cell (81 atoms): 500 s on 16 vCPUs (Intel Xeon).", "RPBE relaxation and displacements, in VASP, in the small cell (81 atoms): 491 s on 16 vCPUs (Intel Xeon).", "r²SCAN single point at another spin, in VASP, in the small cell (81 atoms): 217 s on 16 vCPUs (Intel Xeon)."]}